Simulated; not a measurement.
{"formula": "Sb16S3", "space_group": "R-3m", "property": "plasma frequency and Fermi velocity", "method": {"name": "r²SCAN+rVV10", "program": "The DFT code and BoltzTraP2 26.3.1", "known_error": "In our tests on 28 metals, its plasma frequencies missed the measured ones by 13% in the median and were mostly too high, most of all in the magnets Fe and FeSn, at 1.7 and 2.6 times the measured."}, "notes": ["BoltzTraP2 interpolated the bands from 13786 irreducible k-points. The sums over the Fermi surface are at 300 K, without spin–orbit coupling. The plasma frequency is Drude's, unscreened. All electrons are taken to have one mean free path λ, which isn't calculated. Correlations that make electrons heavier are left out."], "structure": {"cell": {"a": 4.232, "c": 106.214}, "sites": [["Sb", "6c", 0, 0, 0.0484], ["Sb", "6c", 0, 0, 0.1004], ["Sb", "6c", 0, 0, 0.1594], ["Sb", "6c", 0, 0, 0.2107], ["Sb", "6c", 0, 0, 0.2703], ["Sb", "6c", 0, 0, 0.3183], ["Sb", "6c", 0, 0, 0.4191], ["Sb", "6c", 0, 0, 0.4706], ["S", "3a", 0, 0, 0], ["S", "6c", 0, 0, 0.3603]], "relaxed_in": "r²SCAN+rVV10", "starting_structure": "a guess, made by putting other elements into another crystal's structure, and relaxing or resizing it with learned potentials"}, "values": {"plasma_frequency_eV": 1.64, "rms_fermi_velocity_1e5_m_per_s": 5.08, "resistivity_times_mean_free_path_1e-16_ohm_m2": 103, "lowest_plasma_frequency_eV": 1.14, "highest_plasma_frequency_eV": 1.84, "resistivity_times_mean_free_path_along_best_axis_1e-16_ohm_m2": 83.1, "resistivity_times_mean_free_path_along_worst_axis_1e-16_ohm_m2": 198}, "ground_state": {"method": "r²SCAN+rVV10", "program": "dft", "energy_above_hull_meV_per_atom": 41, "magnetic_order": "none"}, "notes_on_the_results": {"notes": ["The plasma frequency is 1.84 eV in the ab plane and 1.14 along c, with a root mean square of 1.64. On their own k-mesh, these sums have 0.12 states per eV and atom at the Fermi level.", "The resistivity times λ is 83.1 × 10⁻¹⁶ Ω m² in the ab plane and 198 along c, with a harmonic mean of 103."]}, "run_times": {"this_property": ["r²SCAN+rVV10 single point with band energies, 32 runs (19 atoms, 100 k-points): from 12 s (bands at 21 k-points) to 3.3 min (bands at 1,149 k-points) on 16 vCPUs (AMD EPYC), summing to 71 min.", "BoltzTraP2, band interpolation and Boltzmann transport, 6 runs (19 atoms): from 3 s (6 bands, 21 irreducible k-points) to 27 s (7 bands, 2,312 irreducible k-points) on 4 vCPUs, summing to 47 s.", "BoltzTraP2, band interpolation and Boltzmann transport, 2 runs (19 atoms, 7 bands): 2.4 min (6,302 irreducible k-points) and 14 min (13,786 irreducible k-points) on 32 vCPUs (Intel Xeon).", "Together these used 28 vCPU-hours."]}}